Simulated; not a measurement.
{"material": "Pnma Sr₂Sn(100) on Cmc2₁ Si₂N₂O(110)", "family": "junctions of semiconductors and insulators", "design": {"substrate": "Si2N2O", "film": "Sr2Sn", "fit": 1}, "method": "One abrupt interface between two stoichiometric slabs in vacuum, at 0 K, with the film strained to the substrate. Indices are on the axes of each space group's standard setting. Each crystal was relaxed beforehand in r²SCAN+rVV10 in VASP. The learned potential PET-MAD ranked its faces and endings, and with D3 chose the arrangement, and but for magnetic metals and some other magnets set the film's thinning and inner displacements and each slab's far face, which DFT holds as they are. r²SCAN+rVV10 in our DFT code (PAW, 480 eV, dipole correction) relaxed up to 6 Å on each side of the interface, and the same atoms of each slab alone, for up to three pairs of endings. The values are those of the pair with the highest work of separation less the cost of its two cuts, which is the potential's less what the bare slabs gain in DFT. Band edges are those of the unstrained bulk crystals in HSE06, plus any spin–orbit shift from r²SCAN in VASP, lined up by the atoms' potentials in each slab's middle, and followed to the interface along any field there.", "check_against_measurements": {"summary": "The valence offsets were compared with published measurements on 103 pairs, whatever face was measured, and the conduction offsets on 40, many of them derived from measured gaps. They were 0.91 and 0.93 eV off (root mean square). Half of the valence offsets were within 0.38 eV, but 19 missed by over 1 eV, and the worst by 3.9 eV. Sorted afterwards, those with a face that is said to be made neutral by a partly filled plane, or with a warning of a field, did no better than predicting no change, and those with a gap of over 6 eV were about 1.2 eV off. The work and the dipole are unchecked. About a fifth of the library was added after this comparison: most of its magnets, ordered alloys and semimetals, every crystal of over 24 atoms, and those with Pr, Nd or a noble gas.", "properties": {"valence offset": {"bar": "missed, with a mean error in a change of 0.92 eV, against a bar of 0.35 and 1.76 for predicting no change", "least_change_taken_as_resolved": "0.95 eV"}, "conduction offset": {"bar": "missed, with a mean error in a change of 0.70 eV, against a bar of 0.35 and 1.42 for predicting no change", "least_change_taken_as_resolved": "0.95 eV"}}}, "warnings": ["Nothing tests how far the two crystals would react in time, or whether this interface could be grown. Other faces, endings or oxygen contents can give very different values."], "substrate": {"formula": "Si2N2O", "space_group": "Cmc2_1", "lattice_lengths_A": [8.874, 5.489, 4.849], "face": "(110)", "cells_in_the_ending": 1, "outer_planes_before_relaxing": "SiN, O at 0.6 Å, N at 1.2 Å, Si₂ at 1.6 Å", "on_the_relaxed_bare_face": "each element's outermost atom lies at a depth of 0.0 Å for N, 0.4 Å for Si and 0.5 Å for O", "hse06_gap_eV": 6.65, "r2scan_rvv10_gap_without_spin_orbit_coupling_eV": 5.54, "spin_orbit_coupling_included": false, "bare_ionisation_energy_eV": 7.83, "bare_electron_affinity_eV": 1.18}, "film": {"formula": "Sr2Sn", "space_group": "Pnma", "lattice_lengths_A": [8.388, 5.35, 10.078], "face": "(100)", "cells_in_the_ending": 1, "outer_planes_before_relaxing": "Sr, Sr at 1.1 Å, Sn₂ at 1.9 Å, Sr at 2.7 Å", "on_the_relaxed_bare_face": "each element's outermost atom lies at a depth of 0.0 Å for Sr and 1.2 Å for Sn", "note": "The lattice lengths are the unstrained crystal's, and the bare levels the strained film's.", "hse06_gap_eV": 0.53, "r2scan_rvv10_gap_without_spin_orbit_coupling_eV": 0.47, "spin_orbit_coupling_included": true, "bare_ionisation_energy_eV": 2.06, "bare_electron_affinity_eV": 1.54}, "fit": "1 cell of Sr₂Sn(100) on 2 of Si₂N₂O(110), with [010] along [1-10], in 50.6 Å² and 116 atoms; the film is strained by −2.5% and −3.8% in the plane and +3.2% along its normal", "values": {"valence_offset_eV": 3.82, "conduction_offset_eV": -2.3, "work_of_separation_J_per_m2": 2.33, "shortest_distance_across_A": 2.56, "interface_dipole_eV": -1.94, "alignment": "straddling (type I), with the lower conduction edge in Sr₂Sn and the higher valence edge in Sr₂Sn"}, "standard_errors": {}, "definitions": {"valence_offset_eV": "The film's valence edge less the substrate's.", "conduction_offset_eV": "The film's conduction edge less the substrate's.", "work_of_separation_J_per_m2": "The energy to part the interface into two relaxed slabs, with the film still strained.", "shortest_distance_across_A": "The shortest distance between an atom of the substrate and one of the film.", "interface_dipole_eV": "How far joining raises the film's levels against the substrate's, from where a common vacuum level puts them."}, "search": ["the learned potential PET-MAD, with D3's dispersion, relaxed 32 placings, and has a work of separation of 2.30 J/m² for this one", "Si₂N₂O ends, before relaxing and in one cell of its face, in SiN, O at 0.6 Å, N at 1.2 Å, Si₂ at 1.6 Å", "Sr₂Sn ends, before relaxing and in one cell of its face, in Sr, Sr at 1.1 Å, Sn₂ at 1.9 Å, Sr at 2.7 Å"], "other_endings": [], "bonding": "shortest distance across 2.56 Å (Sn–Si, the film's atom first); contacts within 1.17 times their covalent radii and 0.7 Å of both atoms' shortest: Sn–Si 4.0 per nm² at 2.56–2.92 Å, Sr–O 5.9 per nm² at 2.58–2.76 Å, Sr–N 13.8 per nm² at 2.58–3.08 Å, Sr–Si 7.9 per nm² at 3.13–3.25 Å", "structure": {"cell_A": [[0.0, 5.217, 0.0], [-9.698, 0.0, 0.0], [0.0, 0.0, 56.0]], "symbols": "N Si O N Si Si N O Si N N Si O N Si Si N O Si N N Si O N Si Si N O Si N N Si O N Si Si N O Si N N Si O N Si Si N O Si N N Si O N Si Si N O Si N N Si O N Si Si N O Si N N Si O N Si Si N O Si N Sr Sr Sn Sn Sr Sr Sr Sr Sn Sn Sr Sr Sr Sr Sn Sn Sr Sr Sr Sr Sn Sn Sr Sr Sr Sr Sn Sn Sr Sr Sr Sr Sn Sn Sr Sr", "substrate_atoms": 80, "positions_from_the_learned_potential_A": [[-4.12, 2.26, 6.58], [-2.62, 2.62, 6.99], [-2.03, 4.1, 7.1], [-1.67, 1.46, 7.73], [-9.67, 1.68, 7.98], [-2.42, 0.01, 8.26], [-4.1, 0.19, 8.54], [-4.63, 2.77, 9.21], [-0.0, 4.31, 9.66], [-1.68, 4.71, 9.72], [-4.1, 4.51, 11.2], [-2.43, 4.88, 11.26], [-2.17, 1.17, 11.79], [-1.68, 3.77, 12.35], [-0.0, 4.01, 12.67], [-2.43, 2.33, 12.91], [-4.1, 2.56, 13.22], [-4.59, 5.16, 13.78], [-0.0, 1.45, 14.32], [-1.68, 1.84, 14.39], [-4.1, 1.61, 15.86], [-2.43, 1.99, 15.93], [-2.17, 3.5, 16.46], [-1.68, 0.89, 17.02], [-0.0, 1.12, 17.34], [-2.43, 4.66, 17.58], [-4.1, 4.89, 17.89], [-4.59, 2.27, 18.45], [-0.0, 3.78, 18.97], [-1.68, 4.16, 19.06], [-4.1, 3.99, 20.52], [-2.42, 4.39, 20.59], [-2.25, 0.74, 21.01], [-1.69, 3.34, 21.79], [-9.68, 3.5, 22.01], [-2.4, 1.78, 22.25], [-4.07, 2.15, 22.61], [-4.62, 4.72, 23.18], [-0.07, 0.92, 23.8], [-1.72, 1.2, 23.67], [-8.97, 2.26, 6.58], [-7.47, 2.62, 6.99], [-6.88, 4.1, 7.1], [-6.52, 1.46, 7.73], [-4.82, 1.68, 7.98], [-7.27, 0.01, 8.26], [-8.95, 0.19, 8.54], [-9.48, 2.77, 9.21], [-4.85, 4.31, 9.66], [-6.53, 4.71, 9.72], [-8.95, 4.51, 11.2], [-7.28, 4.88, 11.26], [-7.02, 1.17, 11.79], [-6.52, 3.77, 12.35], [-4.85, 4.01, 12.67], [-7.27, 2.33, 12.91], [-8.95, 2.56, 13.22], [-9.44, 5.16, 13.78], [-4.85, 1.45, 14.32], [-6.52, 1.84, 14.39], [-8.95, 1.61, 15.86], [-7.27, 1.99, 15.93], [-7.02, 3.5, 16.46], [-6.52, 0.89, 17.02], [-4.85, 1.12, 17.34], [-7.27, 4.66, 17.58], [-8.95, 4.89, 17.89], [-9.44, 2.27, 18.45], [-4.85, 3.79, 18.97], [-6.52, 4.17, 19.06], [-8.95, 3.91, 20.51], [-7.3, 4.38, 20.57], [-7.13, 0.71, 21.04], [-6.55, 3.33, 21.75], [-4.84, 3.55, 21.99], [-7.3, 1.79, 22.25], [-8.95, 2.1, 22.7], [-9.27, 4.72, 23.03], [-4.89, 1.14, 23.79], [-6.57, 1.36, 23.7], [-0.31, 1.82, 49.42], [-4.34, 1.82, 49.06], [-2.29, 4.43, 48.18], [-7.15, 1.82, 47.57], [-8.88, 4.43, 46.87], [-5.11, 4.43, 45.95], [-1.72, 1.82, 45.44], [-7.57, 1.82, 44.29], [-9.33, 4.43, 43.5], [-4.48, 1.81, 43.37], [-2.72, 4.42, 42.58], [-6.54, 4.41, 41.47], [-0.33, 1.83, 41.07], [-4.15, 1.81, 39.96], [-2.39, 4.42, 39.16], [-7.24, 1.81, 39.05], [-9.0, 4.42, 38.25], [-5.18, 4.43, 37.14], [-1.69, 1.8, 36.74], [-7.57, 1.82, 35.63], [-9.33, 4.43, 34.84], [-4.48, 1.81, 34.72], [-2.72, 4.42, 33.92], [-6.54, 4.41, 32.81], [-0.33, 1.83, 32.42], [-4.15, 1.81, 31.3], [-2.39, 4.42, 30.51], [-7.24, 1.81, 30.39], [-8.99, 4.45, 29.61], [-5.16, 4.3, 28.43], [-1.71, 1.78, 28.03], [-7.67, 1.83, 26.84], [-9.55, 4.63, 26.37], [-4.47, 1.57, 26.29], [-2.61, 4.01, 24.61], [-7.01, 4.11, 24.32]], "relaxed_positions_A": [[-4.12, 2.26, 6.58], [-2.62, 2.62, 6.99], [-2.03, 4.1, 7.1], [-1.67, 1.46, 7.73], [-9.67, 1.68, 7.98], [-2.42, 0.01, 8.26], [-4.1, 0.19, 8.54], [-4.63, 2.77, 9.21], [-0.0, 4.31, 9.66], [-1.68, 4.71, 9.72], [-4.1, 4.51, 11.2], [-2.43, 4.88, 11.26], [-2.17, 1.17, 11.79], [-1.68, 3.77, 12.35], [-0.0, 4.01, 12.67], [-2.43, 2.33, 12.91], [-4.1, 2.56, 13.22], [-4.59, 5.16, 13.78], [-0.0, 1.45, 14.32], [-1.68, 1.84, 14.39], [-4.1, 1.61, 15.86], [-2.43, 1.99, 15.93], [-2.17, 3.5, 16.46], [-1.68, 0.89, 17.02], [-0.0, 1.12, 17.34], [-2.43, 4.66, 17.58], [-4.1, 4.89, 17.89], [-4.59, 2.27, 18.45], [-0.01, 3.78, 18.98], [-1.68, 4.16, 19.06], [-4.1, 3.99, 20.53], [-2.42, 4.41, 20.6], [-2.26, 0.76, 20.99], [-1.69, 3.36, 21.79], [-9.68, 3.5, 22.03], [-2.4, 1.79, 22.26], [-4.06, 2.16, 22.63], [-4.61, 4.73, 23.18], [-0.07, 0.92, 23.82], [-1.72, 1.2, 23.66], [-8.97, 2.26, 6.58], [-7.47, 2.62, 6.99], [-6.88, 4.1, 7.1], [-6.52, 1.46, 7.73], [-4.82, 1.68, 7.98], [-7.27, 0.01, 8.26], [-8.95, 0.19, 8.54], [-9.48, 2.77, 9.21], [-4.85, 4.31, 9.66], [-6.53, 4.71, 9.72], [-8.95, 4.51, 11.2], [-7.28, 4.88, 11.26], [-7.02, 1.17, 11.79], [-6.52, 3.77, 12.35], [-4.85, 4.01, 12.67], [-7.27, 2.33, 12.91], [-8.95, 2.56, 13.22], [-9.44, 5.16, 13.78], [-4.85, 1.45, 14.32], [-6.52, 1.84, 14.39], [-8.95, 1.61, 15.86], [-7.27, 1.99, 15.93], [-7.02, 3.5, 16.46], [-6.52, 0.89, 17.02], [-4.85, 1.12, 17.34], [-7.27, 4.66, 17.58], [-8.95, 4.89, 17.89], [-9.44, 2.27, 18.45], [-4.85, 3.79, 18.99], [-6.52, 4.17, 19.06], [-8.95, 3.9, 20.52], [-7.3, 4.39, 20.58], [-7.14, 0.73, 21.02], [-6.55, 3.34, 21.76], [-4.84, 3.55, 22.01], [-7.3, 1.79, 22.26], [-8.94, 2.12, 22.72], [-9.26, 4.73, 23.02], [-4.88, 1.15, 23.82], [-6.56, 1.35, 23.69], [-0.27, 1.87, 49.44], [-4.31, 1.87, 49.08], [-2.25, 4.48, 48.2], [-7.11, 1.87, 47.59], [-8.84, 4.48, 46.89], [-5.07, 4.48, 45.96], [-1.68, 1.87, 45.46], [-7.53, 1.87, 44.3], [-9.29, 4.48, 43.51], [-4.44, 1.86, 43.39], [-2.68, 4.47, 42.59], [-6.51, 4.46, 41.48], [-0.29, 1.88, 41.09], [-4.11, 1.86, 39.97], [-2.35, 4.47, 39.18], [-7.2, 1.86, 39.06], [-8.96, 4.47, 38.26], [-5.14, 4.49, 37.15], [-1.66, 1.85, 36.76], [-7.53, 1.87, 35.65], [-9.29, 4.48, 34.86], [-4.44, 1.86, 34.73], [-2.68, 4.47, 33.94], [-6.51, 4.46, 32.83], [-0.29, 1.88, 32.43], [-4.11, 1.86, 31.32], [-2.35, 4.47, 30.52], [-7.2, 1.86, 30.41], [-8.96, 4.51, 29.62], [-5.08, 4.33, 28.46], [-1.69, 1.81, 28.09], [-7.62, 1.86, 26.93], [-9.56, 4.7, 26.35], [-4.43, 1.57, 26.31], [-2.62, 3.98, 24.63], [-7.04, 4.11, 24.34]], "largest_force_eV_per_A": 0.042}, "run_times": ["structure search with the learned potential PET-MAD and D3 (116 atoms): 286 s on 16 vCPUs (Intel Xeon).", "r²SCAN+rVV10 potentials and edges of a bulk crystal in our DFT code, 2 runs (10 to 12 atoms): 5 to 12 s each on 16 vCPUs (AMD EPYC).", "HSE06 band edges of a bulk crystal in our DFT code, 2 runs (10 to 12 atoms): 7 to 15 s each on 16 vCPUs (AMD EPYC, Intel Xeon).", "r²SCAN+rVV10 relaxation of a slab in our DFT code, 3 runs (36 to 116 atoms): 61 to 566 s each on 16 vCPUs (Intel Xeon).", "r²SCAN+rVV10 single point of a slab in our DFT code, 3 runs (36 to 116 atoms): 21 to 106 s each on 16 vCPUs (Intel Xeon)."]}